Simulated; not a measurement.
{"formula": "AgNb4O9(AsO4)", "space_group": "Cmcm", "property": "band gap", "method": {"name": "HSE06, without phonons or spin–orbit coupling, but for the values that name the coupling", "program": "dft", "known_error": "In our tests on 25 oxides of early transition metals to which it gave 2 to 4 eV, HSE06 missed the measured gap, mostly an edge of absorption, by 0.4 eV on average, and was usually too wide."}, "notes": ["Coordinates of k are in the reciprocal axes of the conventional cell."], "values": {"band_gap_eV": 3.89, "gap_type": "direct", "valence_top_at": "zone-boundary point k = (0, 1, 0)", "conduction_bottom_at": "zone-boundary point k = (0, 1, 0)", "least_direct_gap_eV": 3.89, "band_gap_with_spin_orbit_eV": 3.8}, "structure": {"cell": {"a": 10.446, "b": 10.472, "c": 10.043}, "sites": [["Ag", "4c", 0, 0.047, 0.25], ["Nb", "8e", 0.3204, 0, 0], ["Nb", "8g", 0.1727, 0.7689, 0.25], ["As", "4c", 0, 0.3421, 0.25], ["O", "4c", 0, 0.8345, 0.25], ["O", "8f", 0, 0.4331, 0.1104], ["O", "8g", 0.126, 0.2415, 0.25], ["O", "16h", 0.1521, 0.3452, 0.6111], ["O", "16h", 0.216, 0.0813, 0.6166]], "relaxed_in": "r²SCAN", "starting_structure": "a guess, made by putting other elements into another crystal's structure, and relaxing or resizing it with learned potentials"}, "ground_state": {"method": "r²SCAN", "program": "dft", "energy_above_hull_meV_per_atom": 6, "band_gap_eV": 2.79, "magnetic_order": "none"}, "notes_on_the_results": {"notes": ["The gap with spin–orbit coupling is HSE06's, less the 0.09 eV that the coupling takes from the gap in r²SCAN on this structure.", "The remaining notes are on the crystal's structure and ground state.", "The crystal's relaxation began in space group Cmc2_1 with 38 atoms in the primitive cell, and ended within 0.03 Å of the higher symmetry of space group Cmcm."]}, "run_times": {"this_property": ["HSE06 single point with band energies (38 atoms, 3×3×3 k-mesh, bands at 5 k-points): 48 s on 32 vCPUs (AMD EPYC).", "r²SCAN+SOC single point with band energies (38 atoms, 3×3×3 k-mesh, with a search for the band edges over many further k-points): 50 s on 16 vCPUs (AMD EPYC).", "Together these used 39 vCPU-minutes.", "Of these, the runs added for a study of the band edges with spin–orbit coupling (methods run: r²SCAN+SOC) used 13 vCPU-minutes.", "A calculation may also rest on runs that weren't added for it."]}}